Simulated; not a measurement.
{"formula": "Rb2Li2TiS4", "space_group": "P4_2/mcm", "property": "Bader charges", "method": {"name": "r²SCAN+rVV10, with Bader's analysis of the density", "program": "our DFT code", "known_error": "In our tests on over 100 crystals, our DFT code's and VASP's mean charges of an element differed by 0.01 e in the median, and by about 0.3 e at most, in perchlorates, where our DFT code's match a calculation with all the electrons."}, "notes": ["A Bader charge is not an oxidation state: in a salt it's usually smaller, and in an alloy it also counts how the atoms share the space.", "Our own script averages the atoms' charges, and gives any maximum of the density on a bond between two like atoms of a non-metal or metalloid to those atoms.", "The remaining notes are on the crystal's structure and ground state.", "The gap in r²SCAN+rVV10 is typically 20 to 30% too narrow, by our tests."], "structure": {"cell": {"a": 5.869, "c": 12.936}, "sites": [["Rb", "4i", 0.2677, 0.2677, 0], ["Li", "4e", 0, 0.5, 0.25], ["Ti", "2b", 0, 0, 0.25], ["S", "8o", 0.2245, 0.2245, 0.3483]], "relaxed_in": "r²SCAN+rVV10", "starting_structure": "a guess, made by putting other elements into another crystal's structure, and relaxing or resizing it with learned potentials"}, "values": {"mean_charges_e": {"Rb": 0.83, "Li": 0.88, "Ti": 1.75, "S": -1.29}, "mean_basin_volumes_Å3": {"Rb": 28.1, "Li": 3.5, "Ti": 9.9, "S": 37.4}}, "ground_state": {"method": "r²SCAN+rVV10", "program": "our DFT code", "energy_above_hull_meV_per_atom": 0, "magnetic_order": "none"}, "run_times": {"this_property": ["Our DFT code, r²SCAN+rVV10 single point with Bader charges (18 atoms, 100 k-points): 42 s on 4 vCPUs (Intel Xeon)."]}}